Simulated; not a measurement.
{"series": "Substitutes for Au, and its vacancy, at the 1/2⟨110⟩ 60° dislocation in Au", "what_changes": "the defect", "about": "These values are gathered from the members' own records, and the series may have further members that aren't given here. A pair of members is compared in the methods that have both. The methods disagree on it if two put it in opposite orders, each by more than any stated margin, and it's otherwise too close to tell if one is within that margin. Signs are counted likewise. A percentage is null where the mean size is within the margin. Agreement between methods doesn't show that they're right.", "quantities": [{"quantity": "the binding energy at the best place found, in eV (positive for attraction)", "methods_and_checks": ["Plane-wave PAW DFT, on periodic arrays of dislocations 1 to 4 nm apart. PBEsol relaxed the structures, or RPBE those of Fe, Co and Ni, and the other methods are single points. This kind of calculation narrowly missed its check against measurements. r²SCAN gave 9 of 13 bindings within a factor of 1.5 (median error 18%), while H in Al, N in Fe, O in Ta and Ag in Al were 36 to 70% too weak. Differences between like cases had 13 of 16 signs right, but a median error of 53%, where 50% was allowed. That covers only the hosts Al, Fe, Ni, Cu, Ag, Ta and W."], "members": [{"member": "vacancy", "PBEsol": 0.08, "r²SCAN": 0.04, "RPBE": 0.03}, {"member": "Mg", "PBEsol": 0.04, "r²SCAN": 0.01, "RPBE": 0.01}, {"member": "Al", "note": "Its record lists doubts.", "r²SCAN": 0.15}, {"member": "Si", "note": "Its record lists doubts."}, {"member": "P", "note": "Its record lists doubts.", "RPBE": 0.2}, {"member": "S", "note": "Its record lists doubts."}, {"member": "Ar"}, {"member": "Sc", "PBEsol": 0.04, "r²SCAN": 0.01, "RPBE": -0.01}, {"member": "Ti", "note": "Its record lists doubts.", "PBEsol": -0.05, "r²SCAN": -0.06, "RPBE": -0.06}, {"member": "V", "note": "Its record lists doubts.", "PBEsol": 0.01, "r²SCAN": 0.0, "RPBE": -0.01}, {"member": "Cr", "note": "Its record lists doubts.", "PBEsol": 0.01, "r²SCAN": 0.0, "RPBE": 0.0}, {"member": "Mn", "note": "Its record lists doubts.", "PBEsol": 0.02, "r²SCAN": 0.0, "RPBE": 0.0}, {"member": "Fe", "PBEsol": 0.08, "r²SCAN": 0.06, "RPBE": 0.05}, {"member": "Co", "PBEsol": 0.1, "r²SCAN": 0.09, "RPBE": 0.07}, {"member": "Ni", "r²SCAN": 0.12, "RPBE": 0.1}, {"member": "Cu", "PBEsol": 0.11, "r²SCAN": 0.08, "RPBE": 0.07}, {"member": "Zn", "PBEsol": 0.11, "r²SCAN": 0.09, "RPBE": 0.06}, {"member": "Ga", "note": "Its record lists doubts.", "r²SCAN": 0.16, "RPBE": 0.1}, {"member": "Ge", "note": "Its record lists doubts.", "PBEsol": 0.16, "RPBE": 0.06}, {"member": "Y"}, {"member": "Zr", "PBEsol": 0.03, "r²SCAN": 0.0, "RPBE": -0.04}, {"member": "Nb", "note": "Its record lists doubts.", "PBEsol": -0.07, "r²SCAN": -0.07, "RPBE": -0.07}, {"member": "Mo", "note": "Its record lists doubts.", "PBEsol": -0.05, "r²SCAN": -0.07, "RPBE": -0.06}, {"member": "Ru", "note": "Its record lists doubts.", "PBEsol": 0.0, "r²SCAN": 0.03, "RPBE": 0.03}, {"member": "Rh", "PBEsol": 0.03, "r²SCAN": 0.03, "RPBE": 0.04}, {"member": "Pd", "note": "Its record lists doubts.", "PBEsol": 0.02, "r²SCAN": 0.02, "RPBE": 0.02}, {"member": "Ag", "note": "Its record lists doubts.", "PBEsol": 0.01, "r²SCAN": 0.01, "RPBE": 0.02}, {"member": "In", "RPBE": 0.11}, {"member": "Sn", "note": "Its record lists doubts."}, {"member": "Sb", "note": "Its record lists doubts."}, {"member": "Hf", "note": "Its record lists doubts.", "PBEsol": 0.02, "r²SCAN": -0.03, "RPBE": -0.05}, {"member": "Ta", "note": "Its record lists doubts.", "PBEsol": -0.04, "r²SCAN": -0.05, "RPBE": -0.05}, {"member": "W", "note": "Its record lists doubts.", "PBEsol": -0.02, "r²SCAN": -0.02, "RPBE": -0.01}, {"member": "Re", "note": "Its record lists doubts.", "PBEsol": 0.01, "r²SCAN": 0.04, "RPBE": 0.05}, {"member": "Os", "PBEsol": 0.03, "r²SCAN": 0.07, "RPBE": 0.07}, {"member": "Ir", "PBEsol": 0.04, "r²SCAN": 0.06, "RPBE": 0.07}, {"member": "Pt", "PBEsol": 0.03, "r²SCAN": 0.04, "RPBE": 0.05}, {"member": "Bi", "note": "Its record lists doubts."}]}]}